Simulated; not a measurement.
{"material": "P-3m1 MgI₂(0001) on R-3m BaGeF₆(11-20)", "family": "junctions of semiconductors and insulators", "design": {"substrate": "BaGeF6", "film": "MgI2", "fit": 1}, "method": "One abrupt interface between two stoichiometric slabs in vacuum, at 0 K, with the film strained to the substrate. Indices are on the axes of each space group's standard setting. Each crystal was relaxed beforehand in r²SCAN+rVV10 in VASP. The learned potential PET-MAD ranked its faces and endings, and with D3 chose the arrangement, and but for magnetic metals and some other magnets set the film's thinning and inner displacements and each slab's far face, which DFT holds as they are. r²SCAN+rVV10 in our DFT code (PAW, 480 eV, dipole correction) relaxed up to 6 Å on each side of the interface, and the same atoms of each slab alone, for up to three pairs of endings. The values are those of the pair with the highest work of separation less the cost of its two cuts, which is the potential's less what the bare slabs gain in DFT. Band edges are those of the unstrained bulk crystals in HSE06, plus any spin–orbit shift from r²SCAN in VASP, lined up by the atoms' potentials in each slab's middle, and followed to the interface along any field there.", "check_against_measurements": {"summary": "The valence offsets were compared with published measurements on 103 pairs, whatever face was measured, and the conduction offsets on 40, many of them derived from measured gaps. They were 0.91 and 0.93 eV off (root mean square). Half of the valence offsets were within 0.38 eV, but 19 missed by over 1 eV, and the worst by 3.9 eV. Sorted afterwards, those with a face that is said to be made neutral by a partly filled plane, or with a warning of a field, did no better than predicting no change, and those with a gap of over 6 eV were about 1.2 eV off. The work and the dipole are unchecked. About a fifth of the library was added after this comparison: most of its magnets, ordered alloys and semimetals, every crystal of over 24 atoms, and those with Pr, Nd or a noble gas.", "properties": {"valence offset": {"bar": "missed, with a mean error in a change of 0.92 eV, against a bar of 0.35 and 1.76 for predicting no change", "least_change_taken_as_resolved": "0.95 eV"}, "conduction offset": {"bar": "missed, with a mean error in a change of 0.70 eV, against a bar of 0.35 and 1.42 for predicting no change", "least_change_taken_as_resolved": "0.95 eV"}}}, "warnings": ["Nothing tests how far the two crystals would react in time, or whether this interface could be grown. Other faces, endings or oxygen contents can give very different values."], "substrate": {"formula": "BaGeF6", "space_group": "R-3m", "lattice_lengths_A": [7.271, 7.271, 7.058], "face": "(11-20)", "cells_in_the_ending": 1, "outer_planes_before_relaxing": "F₂, BaGeF₂ at 1.3 Å, F₂ at 2.5 Å", "on_the_relaxed_bare_face": "each element's outermost atom lies at a depth of 0.0 Å for F, 1.2 Å for Ge and 1.4 Å for Ba", "hse06_gap_eV": 8.56, "r2scan_rvv10_gap_without_spin_orbit_coupling_eV": 7.0, "spin_orbit_coupling_included": true, "bare_ionisation_energy_eV": 10.7, "bare_electron_affinity_eV": 2.14}, "film": {"formula": "MgI2", "space_group": "P-3m1", "lattice_lengths_A": [4.155, 4.155, 6.869], "face": "(0001)", "cells_in_the_ending": 1, "outer_planes_before_relaxing": "I, Mg at 1.7 Å", "on_the_relaxed_bare_face": "each element's outermost atom lies at a depth of 0.0 Å for I and 1.7 Å for Mg", "note": "The lattice lengths are the unstrained crystal's, and the bare levels the strained film's.", "hse06_gap_eV": 4.14, "r2scan_rvv10_gap_without_spin_orbit_coupling_eV": 4.08, "spin_orbit_coupling_included": true, "bare_ionisation_energy_eV": 6.64, "bare_electron_affinity_eV": 2.5}, "fit": "6 cells of MgI₂(0001) on 3 of BaGeF₆(11-20), with [1-100] along [0001], in 88.9 Å² and 174 atoms; the film is strained by +1.0% and −1.9% in the plane and +0.5% along its normal", "values": {"valence_offset_eV": 3.92, "conduction_offset_eV": -0.5, "work_of_separation_J_per_m2": 0.17, "shortest_distance_across_A": 3.15, "interface_dipole_eV": -0.14, "alignment": "straddling (type I), with the lower conduction edge in MgI₂ and the higher valence edge in MgI₂"}, "standard_errors": {}, "definitions": {"valence_offset_eV": "The film's valence edge less the substrate's.", "conduction_offset_eV": "The film's conduction edge less the substrate's.", "work_of_separation_J_per_m2": "The energy to part the interface into two relaxed slabs, with the film still strained.", "shortest_distance_across_A": "The shortest distance between an atom of the substrate and one of the film.", "interface_dipole_eV": "How far joining raises the film's levels against the substrate's, from where a common vacuum level puts them."}, "search": ["the learned potential PET-MAD, with D3's dispersion, relaxed 32 placings, and has a work of separation of 0.18 J/m² for this one", "BaGeF₆ ends, before relaxing and in one cell of its face, in F₂, BaGeF₂ at 1.3 Å, F₂ at 2.5 Å", "MgI₂ ends, before relaxing and in one cell of its face, in I, Mg at 1.7 Å"], "other_endings": [], "bonding": "shortest distance across 3.15 Å (I–F, the film's atom first); contacts within 1.17 times their covalent radii and 0.7 Å of both atoms' shortest: none", "structure": {"cell_A": [[3.451, 6.157, 0.0], [-10.986, 6.157, 0.0], [0.0, 0.0, 50.4]], "symbols": "F F Ba Ge F F F F F F Ba Ge F F F F F F Ba Ge F F F F F F Ba Ge F F F F F F Ba Ge F F F F F F Ba Ge F F F F F F Ba Ge F F F F F F Ba Ge F F F F F F Ba Ge F F F F F F Ba Ge F F F F F F Ba Ge F F F F F F Ba Ge F F F F F F Ba Ge F F F F F F Ba Ge F F F F F F Ba Ge F F F F I Mg I I Mg I I Mg I I Mg I I Mg I I Mg I I Mg I I Mg I I Mg I I Mg I I Mg I I Mg I I Mg I I Mg I I Mg I I Mg I I Mg I I Mg I", "substrate_atoms": 120, "positions_from_the_learned_potential_A": [[-3.33, 9.94, 6.63], [-5.57, 8.53, 6.63], [-1.36, 6.15, 7.98], [-4.45, 9.23, 7.81], [-3.62, 7.61, 7.84], [-5.27, 10.86, 7.84], [-5.56, 8.62, 9.13], [-3.34, 9.85, 9.12], [-2.62, 6.74, 10.33], [-9.73, 5.57, 10.33], [-2.04, 9.23, 11.52], [-3.77, 6.16, 11.59], [-7.85, 4.51, 11.58], [-4.5, 7.8, 11.58], [-9.74, 5.57, 12.83], [-2.61, 6.74, 12.83], [-3.29, 9.82, 13.96], [-5.61, 8.65, 13.96], [-1.36, 6.16, 15.21], [-4.45, 9.24, 15.21], [-3.71, 7.59, 15.21], [-5.18, 10.88, 15.21], [-5.61, 8.65, 16.47], [-3.29, 9.82, 16.47], [-2.61, 6.74, 17.59], [-9.74, 5.57, 17.59], [-2.04, 9.23, 18.86], [-3.76, 6.15, 18.83], [-7.85, 4.52, 18.85], [-4.5, 7.79, 18.86], [-9.73, 5.57, 20.1], [-2.62, 6.74, 20.1], [-3.35, 9.89, 21.27], [-5.56, 8.64, 21.32], [-6.15, 6.19, 22.4], [-4.43, 9.28, 22.59], [-3.59, 7.66, 22.6], [-5.28, 10.89, 22.59], [-5.51, 8.59, 23.83], [-6.74, 3.87, 23.74], [-8.14, 9.94, 6.63], [0.61, 2.37, 6.63], [-6.17, 6.15, 7.98], [-9.26, 9.23, 7.81], [-8.43, 7.61, 7.84], [0.9, 4.7, 7.84], [0.62, 2.46, 9.13], [-8.15, 9.85, 9.12], [-7.43, 6.74, 10.33], [-0.1, 5.57, 10.33], [-6.85, 9.23, 11.52], [-8.58, 6.16, 11.59], [1.78, 4.51, 11.58], [-9.31, 7.8, 11.58], [-0.11, 5.57, 12.83], [-7.42, 6.74, 12.83], [-8.1, 9.82, 13.96], [0.57, 2.49, 13.96], [-6.17, 6.16, 15.21], [1.73, 3.08, 15.21], [-8.52, 7.59, 15.21], [0.99, 4.73, 15.21], [0.57, 2.49, 16.47], [-8.1, 9.82, 16.47], [-7.42, 6.74, 17.59], [-0.11, 5.57, 17.59], [-6.85, 9.24, 18.85], [-8.58, 6.16, 18.83], [1.78, 4.52, 18.87], [-9.31, 7.8, 18.85], [-0.11, 5.58, 20.1], [-7.43, 6.75, 20.1], [-8.14, 9.84, 21.32], [0.63, 2.43, 21.26], [3.43, 6.13, 22.4], [-9.28, 9.2, 22.58], [-8.43, 7.59, 22.58], [0.87, 4.66, 22.58], [0.56, 2.3, 23.73], [-8.2, 9.88, 23.82], [-1.97, 3.78, 6.63], [-4.21, 2.37, 6.63], [-7.53, 12.31, 7.98], [-3.09, 3.07, 7.81], [-2.26, 1.45, 7.84], [-3.91, 4.7, 7.84], [-4.19, 2.46, 9.13], [-1.97, 3.69, 9.12], [2.2, 6.74, 10.33], [-4.92, 5.57, 10.33], [-0.68, 3.08, 11.52], [1.05, 6.16, 11.59], [-3.04, 4.51, 11.58], [0.32, 7.8, 11.58], [-4.93, 5.57, 12.83], [2.2, 6.74, 12.83], [-1.93, 3.67, 13.96], [-4.25, 2.49, 13.96], [-0.0, 0.0, 15.21], [-3.09, 3.08, 15.21], [-2.35, 1.43, 15.21], [-3.82, 4.73, 15.21], [-4.25, 2.49, 16.47], [-1.93, 3.67, 16.47], [2.2, 6.74, 17.59], [-4.93, 5.57, 17.59], [-0.68, 3.08, 18.86], [1.04, 6.16, 18.83], [-3.03, 4.51, 18.86], [0.31, 7.8, 18.86], [-4.91, 5.56, 20.1], [2.19, 6.76, 20.1], [-1.96, 3.68, 21.34], [-4.21, 2.48, 21.35], [-1.36, 6.16, 22.45], [-3.08, 3.08, 22.64], [-2.29, 1.44, 22.63], [-3.87, 4.73, 22.64], [-4.22, 2.41, 23.85], [-1.95, 3.75, 23.84], [-1.86, 3.01, 43.77], [-0.6, 0.96, 42.11], [0.55, 3.01, 40.44], [-1.84, 3.04, 36.92], [-0.58, 0.99, 35.25], [0.57, 3.04, 33.58], [-1.85, 3.06, 30.06], [-0.57, 1.03, 28.37], [0.57, 3.1, 26.76], [-5.52, 5.06, 43.77], [-4.26, 3.01, 42.11], [-3.11, 5.07, 40.44], [-5.5, 5.09, 36.92], [-4.24, 3.04, 35.25], [-3.09, 5.09, 33.58], [-5.49, 5.12, 30.06], [-4.24, 3.06, 28.37], [-3.09, 5.13, 26.72], [-1.96, 7.12, 43.77], [-0.7, 5.06, 42.11], [0.45, 7.12, 40.44], [-1.94, 7.14, 36.92], [-0.69, 5.09, 35.25], [0.46, 7.14, 33.58], [-1.92, 7.16, 30.08], [-0.67, 5.13, 28.4], [0.47, 7.17, 26.72], [-9.18, 7.12, 43.77], [-7.92, 5.06, 42.11], [-6.77, 7.12, 40.44], [-9.16, 7.14, 36.92], [-7.91, 5.09, 35.25], [-6.76, 7.14, 33.58], [-9.15, 7.16, 30.04], [-7.89, 5.11, 28.36], [-6.75, 7.16, 26.7], [-5.62, 9.17, 43.77], [-4.37, 7.12, 42.11], [-3.21, 9.17, 40.44], [-5.61, 9.2, 36.92], [-4.35, 7.14, 35.25], [-3.2, 9.2, 33.58], [-5.62, 9.22, 30.04], [-4.33, 7.16, 28.39], [-3.18, 9.2, 26.76], [1.7, 5.06, 43.77], [-8.03, 9.17, 42.11], [-6.88, 11.22, 40.44], [1.72, 5.09, 36.92], [-8.01, 9.2, 35.25], [-6.86, 11.25, 33.58], [1.74, 5.13, 30.07], [-8.03, 9.23, 28.35], [-6.85, 11.28, 26.69]], "relaxed_positions_A": [[-3.33, 9.94, 6.63], [-5.57, 8.53, 6.63], [-1.36, 6.15, 7.98], [-4.45, 9.23, 7.81], [-3.62, 7.61, 7.84], [-5.27, 10.86, 7.84], [-5.56, 8.62, 9.13], [-3.34, 9.85, 9.12], [-2.62, 6.74, 10.33], [-9.73, 5.57, 10.33], [-2.04, 9.23, 11.52], [-3.77, 6.16, 11.59], [-7.85, 4.51, 11.58], [-4.5, 7.8, 11.58], [-9.74, 5.57, 12.83], [-2.61, 6.74, 12.83], [-3.29, 9.82, 13.96], [-5.61, 8.65, 13.96], [-1.36, 6.16, 15.21], [-4.45, 9.24, 15.21], [-3.71, 7.59, 15.21], [-5.18, 10.88, 15.21], [-5.61, 8.65, 16.47], [-3.29, 9.82, 16.47], [-2.61, 6.74, 17.59], [-9.74, 5.57, 17.59], [-2.04, 9.24, 18.89], [-3.77, 6.16, 18.84], [-7.85, 4.52, 18.84], [-4.5, 7.8, 18.85], [-9.74, 5.57, 20.09], [-2.61, 6.74, 20.1], [-3.34, 9.88, 21.23], [-5.56, 8.64, 21.27], [-6.15, 6.2, 22.44], [-4.43, 9.28, 22.55], [-3.6, 7.65, 22.55], [-5.27, 10.89, 22.54], [-5.52, 8.6, 23.77], [-6.73, 3.86, 23.69], [-8.14, 9.94, 6.63], [0.61, 2.37, 6.63], [-6.17, 6.15, 7.98], [-9.26, 9.23, 7.81], [-8.43, 7.61, 7.84], [0.9, 4.7, 7.84], [0.62, 2.46, 9.13], [-8.15, 9.85, 9.12], [-7.43, 6.74, 10.33], [-0.1, 5.57, 10.33], [-6.85, 9.23, 11.52], [-8.58, 6.16, 11.59], [1.78, 4.51, 11.58], [-9.31, 7.8, 11.58], [-0.11, 5.57, 12.83], [-7.42, 6.74, 12.83], [-8.1, 9.82, 13.96], [0.57, 2.49, 13.96], [-6.17, 6.16, 15.21], [1.73, 3.08, 15.21], [-8.52, 7.59, 15.21], [0.99, 4.73, 15.21], [0.57, 2.49, 16.47], [-8.1, 9.82, 16.47], [-7.42, 6.74, 17.59], [-0.11, 5.57, 17.59], [-6.85, 9.24, 18.88], [-8.58, 6.16, 18.84], [1.78, 4.52, 18.85], [-9.31, 7.8, 18.84], [-0.11, 5.58, 20.1], [-7.42, 6.74, 20.09], [-8.15, 9.83, 21.28], [0.62, 2.44, 21.22], [3.43, 6.12, 22.44], [-9.28, 9.2, 22.55], [-8.44, 7.58, 22.54], [0.88, 4.67, 22.54], [0.55, 2.31, 23.69], [-8.19, 9.88, 23.77], [-1.97, 3.78, 6.63], [-4.21, 2.37, 6.63], [-7.53, 12.31, 7.98], [-3.09, 3.07, 7.81], [-2.26, 1.45, 7.84], [-3.91, 4.7, 7.84], [-4.19, 2.46, 9.13], [-1.97, 3.69, 9.12], [2.2, 6.74, 10.33], [-4.92, 5.57, 10.33], [-0.68, 3.08, 11.52], [1.05, 6.16, 11.59], [-3.04, 4.51, 11.58], [0.32, 7.8, 11.58], [-4.93, 5.57, 12.83], [2.2, 6.74, 12.83], [-1.93, 3.67, 13.96], [-4.25, 2.49, 13.96], [0.0, 0.0, 15.21], [-3.09, 3.08, 15.21], [-2.35, 1.43, 15.21], [-3.82, 4.73, 15.21], [-4.25, 2.49, 16.47], [-1.93, 3.67, 16.47], [2.2, 6.74, 17.59], [-4.93, 5.57, 17.59], [-0.68, 3.08, 18.89], [1.04, 6.16, 18.84], [-3.03, 4.52, 18.85], [0.31, 7.8, 18.85], [-4.92, 5.58, 20.1], [2.19, 6.74, 20.1], [-1.97, 3.68, 21.28], [-4.21, 2.48, 21.29], [-1.36, 6.16, 22.45], [-3.09, 3.08, 22.59], [-2.3, 1.43, 22.57], [-3.88, 4.73, 22.58], [-4.23, 2.41, 23.78], [-1.94, 3.75, 23.77], [-1.87, 3.0, 43.78], [-0.61, 0.95, 42.12], [0.54, 3.0, 40.45], [-1.85, 3.03, 36.93], [-0.6, 0.97, 35.26], [0.55, 3.03, 33.59], [-1.85, 3.06, 30.04], [-0.57, 1.01, 28.36], [0.56, 3.1, 26.73], [-5.53, 5.05, 43.78], [-4.27, 3.0, 42.12], [-3.12, 5.05, 40.45], [-5.51, 5.08, 36.93], [-4.26, 3.03, 35.26], [-3.11, 5.08, 33.59], [-5.5, 5.11, 30.04], [-4.25, 3.05, 28.36], [-3.1, 5.13, 26.68], [-1.98, 7.1, 43.78], [-0.72, 5.05, 42.12], [0.43, 7.11, 40.45], [-1.96, 7.13, 36.93], [-0.7, 5.08, 35.26], [0.45, 7.13, 33.59], [-1.93, 7.15, 30.06], [-0.68, 5.12, 28.38], [0.48, 7.16, 26.67], [-9.19, 7.1, 43.78], [-7.94, 5.05, 42.12], [-6.78, 7.11, 40.45], [-9.18, 7.13, 36.93], [-7.92, 5.08, 35.26], [-6.77, 7.13, 33.59], [-9.15, 7.16, 30.02], [-7.89, 5.11, 28.34], [-6.76, 7.15, 26.64], [-5.64, 9.15, 43.78], [-4.38, 7.1, 42.12], [-3.23, 9.16, 40.45], [-5.62, 9.18, 36.93], [-4.36, 7.13, 35.26], [-3.21, 9.18, 33.59], [-5.63, 9.21, 30.01], [-4.34, 7.16, 28.37], [-3.18, 9.19, 26.73], [1.69, 5.05, 43.78], [-8.04, 9.15, 42.12], [-6.89, 11.21, 40.45], [1.7, 5.08, 36.93], [-8.03, 9.18, 35.26], [-6.88, 11.23, 33.59], [1.74, 5.12, 30.04], [-8.03, 9.23, 28.33], [-6.85, 11.29, 26.64]], "largest_force_eV_per_A": 0.045}, "run_times": ["structure search with the learned potential PET-MAD and D3 (174 atoms): 527 s on 16 vCPUs (Intel Xeon).", "r²SCAN+rVV10 potentials and edges of a bulk crystal in our DFT code, 2 runs (3 to 8 atoms): 5 s each on 16 vCPUs (AMD EPYC).", "HSE06 band edges of a bulk crystal in our DFT code, 2 runs (3 to 8 atoms): 6 to 10 s each on 16 vCPUs (AMD EPYC, Intel Xeon).", "r²SCAN+rVV10 relaxation of a slab in our DFT code, 3 runs (54 to 174 atoms): 52 to 708 s each on 16 vCPUs (Intel Xeon).", "r²SCAN+rVV10 single point of a slab in our DFT code, 3 runs (54 to 174 atoms): 79 to 283 s each on 16 vCPUs (Intel Xeon)."]}